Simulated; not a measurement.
{"subject": "Diffusion of C as an interstitial along the coincidence interface of RuAl(110) with N-terminated TiN(111)", "series": ["Interstitials diffusing along the coincidence interface of RuAl(110) with N-terminated TiN(111), in which the moving element changes", "Diffusion of C as an interstitial along interfaces of RuAl (CsCl type), in which the liner or cap changes"], "method": "Plane-wave PAW r²SCAN, at a cutoff of 510 eV, with no spin–orbit coupling, zero-point energy, tunnelling or entropy. The periodic cell has 303 sites and one defect, 8.9 Å from its images. Its size is fixed, as are the atoms at its second interface, 12.1 Å away through the RuAl and 8.9 Å on the other side. The perfect crystal's cell has 128 sites, and meshes that are about as dense. A learned potential proposed the defect's forms and the hops between them, some of several atoms at once, from 4.5 Å into the RuAl, where heights are negative, to 1.0 Å beyond the interface. The guest wasn't tried on the sites of the TiN or inside that, where it may lie lower. An optimiser of ours then relaxed on r²SCAN's forces the forms that might be lowest, and the forms and saddles of the lowest routes, aiming at 0.03 eV/Å, on 3 k-points and with a Gaussian smearing of 0.25 eV. Those runs had no spin. Hops in which atoms pass from site to site in a ring round the cell, or that take an antisite about half its width from the rest of the defect, were left out. Each relaxed hop was traced from end to end, in steps that move no atom by more than about 1 Å, so a short one may have no points but its ends and its top. No frequencies were calculated. Each energy is a single point on 18 k-points, with a search for lower electronic states, extrapolated from a smearing of 0.15 eV. There the program solves a few k-points and interpolates to the rest, and the search's trials take a coarser mesh. The other methods are such single points on r²SCAN's deciding structures, on 18 k-points, scaled to their own volume of RuAl: PBEsol (480 eV, lengths × 0.9975) and RPBE (480 eV, lengths × 1.0131). Lengths, charges and moments are r²SCAN's. A route is a chain of hops that carries C on without end, at least partly along the named direction, and its migration barrier is its highest point over that defect's lowest form. Each migration barrier counts from the lowest state in its own cell, so where the interface binds the mover it can have a higher one than the crystal and still carry more.", "known_errors": "In random cases without a gap, a second search, twice as hard and on another potential, changed the easiest direction's value by 0.03 eV on average (2% of the mean value), and by over 0.1 eV in 4 of 32, and the other direction's by 0.02 eV on average (1% of the mean value), and by over 0.1 eV in 3 of 32. In tests, mostly of metals' grain boundaries, a new search in a cell of about twice the area changed the easiest direction's value by 0.15 eV on average (8% of the mean value), and by over 0.1 eV in 7 of 12, and the other direction's by 0.13 eV on average (6% of the mean value), and by over 0.1 eV in 3 of 11. One ordered boundary or interface at 0 K isn't a real one, which is more disordered and has many routes.", "lab_check": "This sort missed its lab check, of activation energies along wires' interfaces. Differences between liners or caps were off by 0.39 eV, or 128% of their measured size. Real liners and caps are often amorphous, and ours are crystals.", "clean_interface": {"method": "r²SCAN", "surface_cells_of_wire_and_partner": [13, 21], "angle_between_their_shortest_lattice_vectors_deg": 11.3, "wire_strain_percent": 0, "partner_principal_strains_percent": [1.7, -1.2], "wire_thickness_A": 12.1, "partner_thickness_A": 8.9, "wire_atoms_in_a_full_layer": 26, "wire_atoms_added_at_the_interface": 0, "wires_outer_layers": [{"atoms": 26, "spacing_from_the_partners_first_layer_A": 1.68}], "pairs_across_the_interface": {"Al-N": {"shortest_A": 1.88, "within_2.3_A": {"pairs_per_nm2": 9.2, "mean_A": 2.01}}, "Al-Ti": {"shortest_A": 2.77, "within_3.37_A": {"pairs_per_nm2": 12.8, "mean_A": 3.13}}, "Ru-N": {"shortest_A": 1.94, "within_2.6_A": {"pairs_per_nm2": 14.1, "mean_A": 2.15}}, "Ru-Ti": {"shortest_A": 2.65, "within_3.67_A": {"pairs_per_nm2": 20.2, "mean_A": 3.22}}}, "work_of_separation_J_m2": 2.64, "work_of_parting_one_layer_within_the_wire_J_m2": 4.56, "found_by": "learned potentials' searches over translations and the number of the wire's formula units, with the lowest forms relaxed in r²SCAN. The orientation and termination were chosen, and the interface was kept sharp."}, "in_the_perfect_crystal": [{"defect": "C as an interstitial", "searched": {"PET-MAD": {"starts": 23, "forms": 2, "paths": 15}, "r²SCAN": {"forms": 2, "paths": 1}}, "forms": [{"form": "A", "C": {"neighbours_A": {"Al": [1.93, 1.93], "Ru": [2.02, 2.02, 2.02, 2.02]}, "next_atom_beyond_those_A": 3.36, "Voronoi_volume_A3": 7.9, "Bader_charge_e": -1.61}, "over_the_lowest_form_eV": {"r²SCAN": 0.0}}, {"form": "B", "C": {"neighbours_A": {"Ru": [1.78, 1.78], "Al": [2.2, 2.2, 2.2, 2.2]}, "next_atom_beyond_those_A": 3.33, "Voronoi_volume_A3": 8.6, "Bader_charge_e": -1.56}, "over_the_lowest_form_eV": {"r²SCAN": 1.31}}], "main_hops": [{"hop": 1, "between_forms": ["B", "A"], "atoms_that_move_A": [["C", 1.49]], "C_at_the_top": {"neighbours_A": {"Ru": [1.81, 1.81], "Al": [2.04, 2.04]}, "next_atom_beyond_those_A": 2.54, "Voronoi_volume_A3": 8.9, "Bader_charge_e": -1.43}, "top_over_its_two_ends_eV": {"r²SCAN": [0.4, 1.72]}, "top_over_the_lowest_form_eV": {"r²SCAN": 1.72}}], "lowest_route_in_any_direction": {"hops_in_a_repeat": 2, "repeat_A": 2.98, "highest_hop": 1, "migration_barrier_eV": {"r²SCAN": 1.72, "PBEsol": 1.73, "RPBE": 1.55}}}], "at_the_interface": [{"defect": "C as an interstitial", "searched": {"PET-MAD": {"starts": 224, "forms": 176, "paths": 485}, "r²SCAN": {"forms": 10, "paths": 10, "further_tops_looked_at": 3}}, "forms": [{"form": "A", "C": {"height_A": -1.78, "neighbours_A": {"Ru": [1.97, 2.04, 2.06, 2.11], "Al": [1.97, 1.97]}, "next_atom_beyond_those_A": 2.89, "Voronoi_volume_A3": 8.3, "Bader_charge_e": -1.58}, "over_the_lowest_form_eV": {"r²SCAN": 0.0}}, {"form": "B", "C": {"height_A": -1.76, "neighbours_A": {"Ru": [1.98, 2.04, 2.07, 2.08], "Al": [1.98, 1.99]}, "next_atom_beyond_those_A": 2.94, "Voronoi_volume_A3": 8.5, "Bader_charge_e": -1.54}, "atoms_between_sites": ["Al", "C"], "host_atoms_well_off_their_sites": 1, "over_the_lowest_form_eV": {"r²SCAN": 0.3}}, {"form": "C", "C": {"height_A": -1.79, "neighbours_A": {"Al": [1.94, 1.97], "Ru": [1.95, 1.97, 2.06, 2.11]}, "next_atom_beyond_those_A": 3.21, "Voronoi_volume_A3": 8.1, "Bader_charge_e": -1.59}, "atoms_between_sites": ["Al", "C"], "host_atoms_well_off_their_sites": 1, "over_the_lowest_form_eV": {"r²SCAN": 0.5}}, {"form": "D", "C": {"height_A": -1.8, "neighbours_A": {"Al": [1.95, 1.97], "Ru": [1.98, 1.99, 2.08, 2.14]}, "next_atom_beyond_those_A": 2.85, "Voronoi_volume_A3": 8.2, "Bader_charge_e": -1.6}, "over_the_lowest_form_eV": {"r²SCAN": 0.82}}, {"form": "E", "C": {"height_A": -1.84, "neighbours_A": {"Al": [1.91, 1.95], "Ru": [1.97, 2.0, 2.01, 2.11]}, "next_atom_beyond_those_A": 3.06, "Voronoi_volume_A3": 7.9, "Bader_charge_e": -1.64}, "over_the_lowest_form_eV": {"r²SCAN": 0.86}}, {"form": "F", "C": {"height_A": -1.73, "neighbours_A": {"Ru": [1.76, 1.81], "Al": [2.17, 2.23, 2.24, 2.26]}, "next_atom_beyond_those_A": 3.06, "Voronoi_volume_A3": 8.9, "Bader_charge_e": -1.52}, "over_the_lowest_form_eV": {"r²SCAN": 1.56}}], "main_hops": [{"hop": 1, "between_forms": ["F", "B"], "atoms_that_move_A": [["C", 1.4]], "C_at_the_top": {"height_A": -1.68, "neighbours_A": {"Ru": [1.78, 1.84], "Al": [2.07, 2.18, 2.22]}, "next_atom_beyond_those_A": 2.62, "Voronoi_volume_A3": 9.2, "Bader_charge_e": -1.43}, "top_over_its_two_ends_eV": {"r²SCAN": [0.17, 1.43]}, "top_over_the_lowest_form_eV": {"r²SCAN": 1.72}}, {"hop": 2, "between_forms": ["F", "E"], "atoms_that_move_A": [["C", 1.58]], "C_at_the_top": {"height_A": -1.61, "neighbours_A": {"Ru": [1.79, 1.9], "Al": [2.08, 2.11]}, "next_atom_beyond_those_A": 2.39, "Voronoi_volume_A3": 9.3, "Bader_charge_e": -1.38}, "top_over_its_two_ends_eV": {"r²SCAN": [0.19, 0.89]}, "top_over_the_lowest_form_eV": {"r²SCAN": 1.75}}, {"hop": 3, "between_forms": ["C", "D"], "atoms_that_move_A": [["C", 1.97], ["Al", 1.12]], "C_at_the_top": {"height_A": -1.78, "neighbours_A": {"Ru": [1.83, 2.02, 2.02], "Al": [1.92]}, "next_atom_beyond_those_A": 2.35, "Voronoi_volume_A3": 9.3, "Bader_charge_e": -1.23}, "top_over_its_two_ends_eV": {"r²SCAN": [1.33, 1.01]}, "top_over_the_lowest_form_eV": {"r²SCAN": 1.83}}, {"hop": 4, "between_forms": ["E", "C"], "atoms_that_move_A": [["C", 2.28]], "C_at_the_top": {"height_A": -1.32, "neighbours_A": {"Ru": [1.85, 1.93], "Al": [2.02, 2.14, 2.33]}, "next_atom_beyond_those_A": 2.49, "Voronoi_volume_A3": 9.3, "Bader_charge_e": -1.39}, "top_over_its_two_ends_eV": {"r²SCAN": [0.98, 1.34]}, "top_over_the_lowest_form_eV": {"r²SCAN": 1.85}}], "lowest_route_along_[001]": {"hops_in_a_repeat": 7, "repeat_A": {"[001]": 2.98, "[1-10]": 8.44}, "highest_hop": 4, "migration_barrier_eV": {"r²SCAN": 1.85, "PBEsol": 1.81, "RPBE": 1.78}}, "lowest_route_along_[1-10]": {"hops_in_a_repeat": 7, "repeat_A": {"[001]": 2.98, "[1-10]": 8.44}, "highest_hop": 4, "migration_barrier_eV": {"r²SCAN": 1.85, "PBEsol": 1.81, "RPBE": 1.78}}}], "result": {"in the perfect crystal": {"migration_barrier_eV": {"r²SCAN": 1.72, "PBEsol": 1.73, "RPBE": 1.55}}, "along [001]": {"migration_barrier_eV": {"r²SCAN": 1.85, "PBEsol": 1.81, "RPBE": 1.78}}, "along [1-10]": {"migration_barrier_eV": {"r²SCAN": 1.85, "PBEsol": 1.81, "RPBE": 1.78}}, "segregation_energy_eV_negative_if_bound": {"r²SCAN": -0.27, "PBEsol": -0.33, "RPBE": -0.29}, "easiest_top_over_the_lowest_state_in_the_perfect_crystal_eV": {"r²SCAN": 1.58, "PBEsol": 1.48, "RPBE": 1.49}, "easiest_direction_less_the_perfect_crystal_eV": {"r²SCAN": 0.13, "PBEsol": 0.09, "RPBE": 0.23}, "agreement": "The methods agree on the sign. In r²SCAN, PBEsol and RPBE the migration barrier is higher along the interface. They span 0.14 eV, or 61% of the largest.", "with_the_segregation_energy_counted": {"about": "That difference plus the segregation energy is the change in the activation energy of the flux that this defect carries, while it's dilute and in equilibrium with the perfect crystal. A strongly bound one soon fills its sites, and then gains less. Another defect may carry more.", "easiest_direction_less_the_perfect_crystal_eV": {"r²SCAN": -0.14, "PBEsol": -0.24, "RPBE": -0.06}, "agreement": "The methods agree on the sign. In r²SCAN, PBEsol and RPBE that flux has a lower activation energy along the interface. They span 0.18 eV, or 75% of the largest."}, "log10_rates": {"about": "The common logarithm of (kT/h) exp(−E/kT), per second, with that migration barrier as E. The prefactor is assumed, and entropies and correlation are left out, so it may be off by a few powers of ten. It's for a defect that is already there.", "at_100_C": {"easiest direction": {"r²SCAN": -12.1, "PBEsol": -11.6, "RPBE": -11.2, "spread": 0.9}, "perfect crystal": {"r²SCAN": -10.3, "PBEsol": -10.5, "RPBE": -8.0, "spread": 2.5}}, "at_400_C": {"easiest direction": {"r²SCAN": -0.7, "PBEsol": -0.4, "RPBE": -0.2, "spread": 0.5}, "perfect crystal": {"r²SCAN": 0.3, "PBEsol": 0.2, "RPBE": 1.5, "spread": 1.3}}}}, "structures": {"of": "C as an interstitial, at the interface, relaxed in r²SCAN", "cell_A": [[-2.9827, 8.4365, 0.0], [-17.8964, -4.2182, 0.0], [0.0428, -0.6317, 20.9972]], "interface_at_z_A": 10.5, "symbols": "Ru Al Ru Al Ru Al Ru Al Ru Al Ru Al Ru Al Ru Al Ru Al Ru Al Ru Al Ru Al Ru Al Ti Ti Ti Ti Ti Ti Ti Ti Ti Ti Ti Ti Ti Ti Ti Ti Ti Ti Ti Ti Ti N N N N N N N N N N N N N N N N N N N N N Ru Al Ru Al Ru Al Ru Al Ru Al Ru Al Ru Al Ru Al Ru Al Ru Al Ru Al Ru Al Ru Al Ru Al Ru Al Ru Al Ru Al Ru Al Ru Al Ru Al Ru Al Ru Al Ru Al Ru Al Ru Al Ru Al Ru Al Ru Al Ru Al Ru Al Ru Al Ru Al Ru Al Ru Al Ru Al Ru Al Ru Al Ru Al Ru Al Ru Al Ru Al Ru Al Ru Al Ru Al Ru Al Ru Al Ru Al Ru Al Ru Al Ru Al Ru Al Ru Al Ru Al Ru Al Ru Al Ru Al Ru Al Ru Al Ru Al Ru Al Ru Al Ru Al Ru Al Ru Al Ru Al N N N N N N N N N N N N N N N N N N N N N Ti Ti Ti Ti Ti Ti Ti Ti Ti Ti Ti Ti Ti Ti Ti Ti Ti Ti Ti Ti Ti N N N N N N N N N N N N N N N N N N N N N Ti Ti Ti Ti Ti Ti Ti Ti Ti Ti Ti Ti Ti Ti Ti Ti Ti Ti Ti Ti Ti N N N N N N N N N N N N N N N N N N N N N C", "lowest_form_A": [[2.6, -5.1, 20.08], [4.07, -2.96, 20.23], [2.6, -0.89, 20.22], [7.05, -7.25, 20.27], [5.61, -5.18, 19.99], [7.02, -2.95, 20.13], [5.53, -0.87, 20.19], [10.07, -7.24, 20.22], [8.58, -5.18, 19.93], [9.94, -2.94, 20.15], [8.48, -0.85, 20.08], [10.05, 1.24, 20.07], [11.48, -5.02, 20.03], [12.95, -2.95, 20.23], [11.48, -0.91, 20.07], [12.98, 1.25, 20.24], [14.46, -5.02, 19.99], [15.9, -2.94, 20.19], [14.42, -0.83, 20.17], [15.91, 1.29, 20.24], [17.39, -5.05, 20.1], [18.9, -2.94, 20.0], [17.35, -0.87, 20.23], [1.04, -3.0, 20.2], [17.5, 3.38, 20.18], [4.07, -7.22, 20.16], [9.65, 1.23, 17.33], [9.64, -6.64, 17.4], [6.63, -6.01, 17.51], [14.61, 2.84, 17.38], [14.6, -4.99, 17.34], [11.64, -4.39, 17.37], [8.69, -3.79, 17.4], [5.67, -3.2, 17.34], [4.65, -8.25, 17.39], [19.56, -3.42, 17.26], [16.62, -2.8, 17.28], [13.67, -2.16, 17.41], [10.69, -1.56, 17.45], [7.67, -1.01, 17.46], [4.68, -0.43, 17.42], [3.65, -5.4, 17.45], [18.61, -0.58, 17.48], [15.66, 0.02, 17.44], [12.64, 0.64, 17.35], [2.67, -2.58, 17.34], [17.58, 2.24, 17.33], [12.95, -5.62, 18.62], [10.05, -4.92, 18.53], [7.0, -4.25, 18.61], [17.94, -3.88, 18.43], [14.98, -3.34, 18.5], [12.02, -2.62, 18.53], [9.03, -2.16, 18.51], [5.99, -1.6, 18.4], [4.98, -6.58, 18.49], [2.0, -6.07, 18.4], [16.96, -1.17, 18.32], [13.97, -0.44, 18.32], [10.95, 0.21, 18.43], [7.99, 0.69, 18.52], [8.03, -7.13, 18.57], [3.89, -3.72, 18.49], [0.98, -3.05, 18.32], [15.96, 1.76, 18.38], [12.97, 2.33, 18.62], [3.01, -0.92, 18.32], [3.0, -8.7, 18.33], [2.51, -2.35, 1.2], [4.01, -0.24, 1.31], [5.46, -6.58, 1.21], [6.97, -4.47, 1.24], [5.51, -2.38, 1.18], [7.02, -0.24, 1.24], [8.49, -6.55, 1.22], [9.95, -4.46, 1.26], [8.47, -2.38, 1.16], [9.96, -0.25, 1.2], [8.5, 1.9, 1.17], [12.97, -4.45, 1.27], [11.43, -2.38, 1.21], [12.9, -0.24, 1.27], [11.42, 1.88, 1.15], [15.92, -4.45, 1.27], [14.42, -2.35, 1.22], [15.89, -0.23, 1.34], [14.4, 1.88, 1.25], [18.85, -4.46, 1.26], [17.42, -2.32, 1.18], [18.94, -0.23, 1.26], [17.4, 1.86, 1.21], [0.97, -0.25, 1.3], [2.47, -6.57, 1.16], [4.0, -4.47, 1.24], [2.49, -0.24, 3.36], [6.96, -6.57, 3.3], [5.47, -4.46, 3.33], [6.98, -2.35, 3.32], [5.5, -0.24, 3.33], [9.98, -6.57, 3.31], [8.46, -4.46, 3.33], [9.94, -2.36, 3.33], [8.48, -0.25, 3.3], [9.98, 1.87, 3.3], [11.46, -4.46, 3.34], [12.95, -2.35, 3.34], [11.44, -0.25, 3.32], [12.92, 1.86, 3.33], [14.44, -4.46, 3.34], [15.94, -2.34, 3.34], [14.42, -0.24, 3.37], [15.92, 1.86, 3.34], [17.4, -4.45, 3.35], [18.89, -2.35, 3.33], [17.42, -0.24, 3.37], [1.0, -2.35, 3.34], [17.39, 3.98, 3.35], [3.96, -6.57, 3.32], [2.5, -4.46, 3.35], [4.0, -2.35, 3.33], [5.47, -6.57, 5.42], [6.96, -4.45, 5.45], [5.47, -2.33, 5.46], [6.98, -0.23, 5.42], [8.44, -6.57, 5.38], [9.95, -4.42, 5.42], [8.44, -2.33, 5.45], [9.95, -0.25, 5.44], [11.49, -6.57, 5.38], [12.97, -4.45, 5.46], [11.47, -2.34, 5.42], [12.93, -0.24, 5.46], [11.45, 1.87, 5.44], [15.92, -4.46, 5.47], [14.45, -2.34, 5.46], [15.93, -0.24, 5.47], [14.42, 1.87, 5.44], [18.88, -4.46, 5.46], [17.4, -2.35, 5.48], [18.9, -0.24, 5.48], [17.41, 1.87, 5.45], [1.0, -0.24, 5.45], [2.48, -6.57, 5.44], [3.98, -4.46, 5.47], [2.49, -2.36, 5.45], [4.0, -0.24, 5.44], [5.47, -4.47, 7.59], [6.93, -2.38, 7.56], [5.52, -0.25, 7.6], [9.99, -6.37, 7.28], [8.45, -4.46, 7.59], [9.98, -2.36, 7.44], [8.39, -0.21, 7.64], [9.97, 1.87, 7.51], [11.49, -4.44, 7.55], [12.98, -2.34, 7.52], [11.43, -0.24, 7.57], [12.9, 1.86, 7.52], [14.46, -4.47, 7.64], [15.92, -2.35, 7.59], [14.44, -0.21, 7.59], [15.93, 1.86, 7.54], [17.38, -4.5, 7.61], [18.86, -2.36, 7.55], [17.41, -0.22, 7.64], [1.01, -2.35, 7.55], [20.36, -4.49, 7.57], [3.97, -6.58, 7.48], [2.46, -4.45, 7.62], [3.96, -2.37, 7.55], [2.52, -0.25, 7.56], [6.98, -6.57, 7.46], [5.36, -2.37, 9.72], [7.18, -0.61, 10.16], [8.48, -6.7, 9.59], [10.01, -4.55, 9.58], [8.63, -2.42, 9.55], [10.04, -0.34, 9.63], [11.48, -6.66, 9.67], [12.95, -4.49, 9.56], [11.51, -2.42, 9.62], [12.96, -0.29, 9.56], [11.43, 1.78, 9.81], [15.87, -4.48, 9.73], [14.45, -2.33, 9.72], [15.97, -0.29, 9.64], [14.44, 1.78, 9.77], [18.83, -4.43, 9.58], [17.44, -2.38, 9.72], [18.9, -0.29, 9.67], [17.33, 1.94, 9.86], [0.97, -0.21, 9.52], [2.5, -6.6, 9.61], [3.95, -4.51, 9.57], [2.39, -2.29, 9.8], [3.92, -0.26, 9.63], [5.44, -6.58, 9.57], [6.97, -4.46, 9.61], [8.03, -7.19, 11.47], [5.01, -6.53, 11.47], [2.03, -5.85, 11.39], [12.92, -5.57, 11.17], [9.97, -4.97, 11.44], [7.04, -4.4, 11.5], [4.13, -3.73, 11.3], [18.91, 1.01, 11.18], [17.93, -3.92, 11.27], [14.96, -3.45, 11.36], [11.95, -2.79, 11.48], [8.93, -2.05, 11.49], [6.02, -1.42, 11.45], [3.04, -0.89, 11.31], [20.87, -4.54, 11.22], [16.88, -1.08, 11.29], [13.9, -0.62, 11.26], [10.93, 0.11, 11.31], [8.0, 0.62, 11.41], [15.86, 1.68, 11.27], [12.96, 2.39, 11.18], [6.33, 0.19, 12.62], [6.34, -7.64, 12.39], [3.34, -7.02, 12.38], [11.32, 1.75, 12.46], [11.31, -6.08, 12.41], [8.34, -5.48, 12.45], [5.35, -4.88, 12.46], [2.34, -4.25, 12.45], [16.28, 3.4, 12.39], [16.26, -4.46, 12.47], [13.27, -3.87, 12.44], [10.26, -3.25, 12.35], [7.33, -2.68, 12.4], [4.38, -2.06, 12.38], [1.38, -1.44, 12.29], [18.25, -2.22, 12.34], [15.22, -1.67, 12.34], [12.26, -1.07, 12.38], [9.31, -0.44, 12.56], [17.23, 0.55, 12.39], [14.28, 1.15, 12.43], [9.66, -6.59, 13.76], [6.67, -6.03, 13.75], [3.68, -5.4, 13.69], [14.6, -5.01, 13.68], [11.63, -4.41, 13.72], [8.66, -3.79, 13.75], [5.67, -3.18, 13.72], [2.68, -2.56, 13.63], [19.57, -3.38, 13.64], [16.59, -2.78, 13.65], [13.62, -2.2, 13.68], [10.65, -1.6, 13.72], [7.67, -1.0, 13.78], [4.67, -0.38, 13.74], [4.66, -8.23, 13.66], [18.58, -0.56, 13.65], [15.6, 0.01, 13.64], [12.63, 0.62, 13.65], [9.65, 1.25, 13.71], [17.59, 2.24, 13.6], [14.6, 2.82, 13.64], [8.01, 0.72, 14.97], [7.98, -7.12, 14.99], [4.99, -6.53, 14.93], [12.94, 2.31, 14.89], [12.98, -5.54, 14.91], [10.01, -4.94, 14.93], [7.0, -4.36, 14.95], [4.01, -3.73, 14.9], [3.01, -8.76, 14.82], [17.91, -3.96, 14.84], [14.93, -3.34, 14.89], [11.97, -2.72, 14.93], [8.98, -2.12, 14.96], [6.02, -1.52, 14.95], [3.02, -0.92, 14.86], [2.0, -5.93, 14.87], [16.94, -1.11, 14.86], [13.95, -0.51, 14.87], [10.99, 0.11, 14.92], [1.01, -3.1, 14.86], [15.9, 1.71, 14.86], [11.31, -6.04, 16.16], [8.32, -5.47, 16.2], [5.33, -4.9, 16.17], [16.26, -4.48, 16.1], [13.29, -3.85, 16.15], [10.32, -3.24, 16.16], [7.33, -2.68, 16.16], [4.33, -2.06, 16.11], [3.34, -7.07, 16.06], [18.25, -2.24, 16.05], [15.28, -1.64, 16.08], [12.3, -1.03, 16.12], [9.33, -0.45, 16.15], [6.35, 0.14, 16.17], [6.34, -7.65, 16.13], [2.34, -4.28, 16.1], [17.26, 0.56, 16.06], [14.29, 1.18, 16.08], [11.32, 1.78, 16.11], [1.35, -1.43, 16.05], [19.24, -5.07, 16.05], [9.92, -7.71, 8.72]], "top_of_the_easiest_route_A": [[2.6, -5.1, 20.08], [4.07, -2.96, 20.23], [2.6, -0.89, 20.22], [7.05, -7.25, 20.27], [5.61, -5.18, 19.99], [7.02, -2.95, 20.13], [5.53, -0.87, 20.19], [10.07, -7.24, 20.22], [8.58, -5.18, 19.93], [9.94, -2.94, 20.15], [8.48, -0.85, 20.08], [10.05, 1.24, 20.07], [11.48, -5.02, 20.03], [12.95, -2.95, 20.23], [11.48, -0.91, 20.07], [12.98, 1.25, 20.24], [14.46, -5.02, 19.99], [15.9, -2.94, 20.19], [14.42, -0.83, 20.17], [15.91, 1.29, 20.24], [17.39, -5.05, 20.1], [18.9, -2.94, 20.0], [17.35, -0.87, 20.23], [1.04, -3.0, 20.2], [17.5, 3.38, 20.18], [4.07, -7.22, 20.16], [9.65, 1.23, 17.33], [9.64, -6.64, 17.4], [6.63, -6.01, 17.51], [14.61, 2.84, 17.38], [14.6, -4.99, 17.34], [11.64, -4.39, 17.37], [8.69, -3.79, 17.4], [5.67, -3.2, 17.34], [4.65, -8.25, 17.39], [19.56, -3.42, 17.26], [16.62, -2.8, 17.28], [13.67, -2.16, 17.41], [10.69, -1.56, 17.45], [7.67, -1.01, 17.46], [4.68, -0.43, 17.42], [3.65, -5.4, 17.45], [18.61, -0.58, 17.48], [15.66, 0.02, 17.44], [12.64, 0.64, 17.35], [2.67, -2.58, 17.34], [17.58, 2.24, 17.33], [12.95, -5.62, 18.62], [10.05, -4.92, 18.53], [7.0, -4.25, 18.61], [17.94, -3.88, 18.43], [14.98, -3.34, 18.5], [12.02, -2.62, 18.53], [9.03, -2.16, 18.51], [5.99, -1.6, 18.4], [4.98, -6.58, 18.49], [2.0, -6.07, 18.4], [16.96, -1.17, 18.32], [13.97, -0.44, 18.32], [10.95, 0.21, 18.43], [7.99, 0.69, 18.52], [8.03, -7.13, 18.57], [3.89, -3.72, 18.49], [0.98, -3.05, 18.32], [15.96, 1.76, 18.38], [12.97, 2.33, 18.62], [3.01, -0.92, 18.32], [3.0, -8.7, 18.33], [2.52, -2.32, 1.21], [4.02, -0.22, 1.32], [5.48, -6.55, 1.21], [6.98, -4.45, 1.24], [5.52, -2.36, 1.18], [7.02, -0.22, 1.25], [8.51, -6.53, 1.22], [9.96, -4.44, 1.25], [8.47, -2.36, 1.16], [9.97, -0.23, 1.2], [8.5, 1.92, 1.18], [12.98, -4.43, 1.26], [11.44, -2.36, 1.2], [12.91, -0.22, 1.27], [11.43, 1.9, 1.15], [15.93, -4.42, 1.26], [14.43, -2.33, 1.21], [15.9, -0.2, 1.34], [14.41, 1.9, 1.24], [18.87, -4.43, 1.26], [17.43, -2.3, 1.17], [18.96, -0.2, 1.27], [17.41, 1.89, 1.21], [0.99, -0.22, 1.31], [2.48, -6.54, 1.16], [4.01, -4.44, 1.25], [2.52, -0.17, 3.38], [7.0, -6.52, 3.32], [5.5, -4.41, 3.34], [6.99, -2.31, 3.33], [5.52, -0.2, 3.36], [10.0, -6.53, 3.32], [8.49, -4.41, 3.33], [9.97, -2.31, 3.31], [8.49, -0.2, 3.31], [9.99, 1.91, 3.31], [11.48, -4.42, 3.34], [12.97, -2.31, 3.33], [11.46, -0.2, 3.32], [12.93, 1.91, 3.32], [14.46, -4.41, 3.34], [15.95, -2.29, 3.32], [14.43, -0.2, 3.37], [15.94, 1.92, 3.34], [17.42, -4.4, 3.35], [18.88, -2.29, 3.28], [17.44, -0.18, 3.37], [1.03, -2.28, 3.36], [17.41, 4.04, 3.36], [3.99, -6.51, 3.32], [2.51, -4.39, 3.36], [4.01, -2.29, 3.35], [5.54, -6.48, 5.44], [7.01, -4.37, 5.45], [5.49, -2.28, 5.47], [7.0, -0.18, 5.46], [8.52, -6.5, 5.42], [10.01, -4.38, 5.42], [8.5, -2.27, 5.4], [9.99, -0.18, 5.43], [11.5, -6.51, 5.42], [13.0, -4.38, 5.45], [11.5, -2.28, 5.41], [12.96, -0.17, 5.44], [11.47, 1.94, 5.43], [15.94, -4.39, 5.46], [14.47, -2.28, 5.46], [15.95, -0.15, 5.46], [14.44, 1.94, 5.43], [18.89, -4.39, 5.47], [17.41, -2.26, 5.45], [18.91, -0.12, 5.48], [17.44, 1.96, 5.47], [1.03, -0.14, 5.48], [2.44, -6.48, 5.36], [4.0, -4.35, 5.45], [2.52, -2.22, 5.51], [4.03, -0.15, 5.52], [5.52, -4.4, 7.62], [7.0, -2.25, 7.5], [5.53, -0.13, 7.64], [10.06, -6.49, 7.49], [8.57, -4.35, 7.52], [10.05, -2.26, 7.44], [8.51, -0.17, 7.57], [10.0, 1.94, 7.51], [11.54, -4.39, 7.53], [13.01, -2.26, 7.52], [11.5, -0.15, 7.56], [12.95, 1.94, 7.51], [14.49, -4.39, 7.63], [15.94, -2.26, 7.58], [14.47, -0.13, 7.58], [15.95, 1.97, 7.53], [17.4, -4.4, 7.6], [18.85, -2.25, 7.5], [17.42, -0.11, 7.64], [1.04, -2.2, 7.59], [20.39, -4.37, 7.58], [3.9, -6.41, 7.23], [2.5, -4.3, 7.62], [3.99, -2.2, 7.6], [2.52, 0.08, 7.8], [7.15, -6.42, 7.52], [5.56, -2.2, 9.67], [7.12, -0.15, 9.69], [8.71, -6.41, 9.66], [10.09, -4.34, 9.51], [8.64, -2.22, 9.56], [10.06, -0.17, 9.56], [11.57, -6.49, 9.72], [12.99, -4.37, 9.57], [11.55, -2.3, 9.63], [13.02, -0.19, 9.57], [11.49, 1.88, 9.8], [15.9, -4.38, 9.71], [14.47, -2.24, 9.72], [15.98, -0.21, 9.65], [14.44, 1.89, 9.77], [18.84, -4.34, 9.56], [17.48, -2.28, 9.7], [18.9, -0.13, 9.63], [17.32, 2.03, 9.89], [0.92, -0.18, 9.65], [2.51, -6.45, 9.5], [4.04, -4.34, 9.6], [2.46, -2.15, 9.82], [4.14, -0.12, 9.82], [6.02, -6.27, 10.03], [7.17, -4.17, 9.52], [7.9, -7.26, 11.33], [4.97, -6.63, 11.65], [2.03, -5.92, 11.39], [12.96, -5.54, 11.16], [9.9, -5.04, 11.3], [6.93, -4.52, 11.39], [4.07, -3.85, 11.41], [18.95, 1.0, 11.21], [17.92, -3.91, 11.26], [14.97, -3.44, 11.34], [11.95, -2.83, 11.46], [8.94, -2.12, 11.49], [5.97, -1.44, 11.45], [3.03, -0.88, 11.37], [20.89, -4.61, 11.32], [16.88, -1.07, 11.3], [13.89, -0.63, 11.28], [10.94, 0.1, 11.28], [7.97, 0.63, 11.34], [15.85, 1.64, 11.28], [12.96, 2.37, 11.22], [6.34, 0.12, 12.54], [6.35, -7.72, 12.52], [3.29, -7.08, 12.42], [11.32, 1.74, 12.46], [11.31, -6.11, 12.42], [8.34, -5.52, 12.42], [5.32, -4.93, 12.51], [2.35, -4.32, 12.48], [16.26, 3.38, 12.4], [16.26, -4.47, 12.47], [13.27, -3.89, 12.46], [10.25, -3.29, 12.34], [7.28, -2.71, 12.26], [4.34, -2.12, 12.36], [1.39, -1.51, 12.33], [18.23, -2.23, 12.35], [15.22, -1.68, 12.34], [12.24, -1.09, 12.38], [9.28, -0.46, 12.47], [17.22, 0.53, 12.4], [14.26, 1.13, 12.42], [9.64, -6.62, 13.71], [6.68, -6.05, 13.76], [3.66, -5.43, 13.74], [14.6, -5.03, 13.68], [11.61, -4.43, 13.69], [8.64, -3.84, 13.7], [5.68, -3.21, 13.71], [2.68, -2.6, 13.66], [19.55, -3.41, 13.66], [16.58, -2.79, 13.66], [13.61, -2.21, 13.68], [10.63, -1.62, 13.7], [7.65, -1.01, 13.72], [4.68, -0.42, 13.75], [4.66, -8.28, 13.73], [18.57, -0.58, 13.66], [15.59, -0.0, 13.64], [12.62, 0.6, 13.65], [9.64, 1.22, 13.67], [17.58, 2.21, 13.63], [14.59, 2.8, 13.64], [7.99, 0.71, 14.93], [8.0, -7.13, 14.98], [4.99, -6.55, 14.97], [12.93, 2.3, 14.89], [12.96, -5.55, 14.9], [10.0, -4.96, 14.91], [7.01, -4.37, 14.94], [4.0, -3.74, 14.92], [3.01, -8.79, 14.84], [17.9, -3.97, 14.85], [14.92, -3.35, 14.89], [11.95, -2.74, 14.92], [8.96, -2.14, 14.91], [6.0, -1.53, 14.93], [3.02, -0.96, 14.9], [1.98, -5.95, 14.89], [16.93, -1.13, 14.86], [13.94, -0.53, 14.87], [10.96, 0.1, 14.9], [1.01, -3.14, 14.88], [15.89, 1.7, 14.87], [11.31, -6.06, 16.15], [8.32, -5.48, 16.19], [5.34, -4.9, 16.18], [16.26, -4.49, 16.11], [13.28, -3.86, 16.14], [10.3, -3.25, 16.15], [7.33, -2.68, 16.14], [4.34, -2.07, 16.12], [3.34, -7.08, 16.08], [18.24, -2.25, 16.06], [15.26, -1.65, 16.08], [12.29, -1.04, 16.11], [9.31, -0.46, 16.13], [6.36, 0.13, 16.16], [6.35, -7.67, 16.14], [2.34, -4.3, 16.11], [17.25, 0.55, 16.07], [14.28, 1.17, 16.08], [11.3, 1.77, 16.11], [1.34, -1.44, 16.07], [19.23, -5.08, 16.05], [-19.45, 6.06, 9.18]]}, "run_times": ["search for forms and paths on the learned potential PET-MAD (304 atoms): 19,546 s on 16 vCPUs (AMD EPYC).", "r²SCAN relaxations of forms, paths and saddles in the DFT code, 24 runs (304 atoms): 322 to 5,005 s each on 16 vCPUs (AMD EPYC, AMD EPYC 9755, Intel Xeon, Intel Xeon 6975P-C, Intel Xeon Platinum 8488C).", "search for forms and paths on the learned potential PET-MAD, 11 runs (129 to 304 atoms): 3 to 1,180 s each on 8 vCPUs (AMD EPYC, Intel Xeon).", "r²SCAN single point, with a search for lower electronic states, in the DFT code, 14 runs (129 to 304 atoms): 34 to 95 s each on one H100.", "PBEsol stresses of the perfect crystal, for its lattice, in the DFT code (2 atoms): 5 s on 16 vCPUs (AMD EPYC).", "PBEsol single point, with a search for lower electronic states, in the DFT code, 5 runs (129 to 304 atoms): 21 to 42 s each on one H100.", "RPBE stresses of the perfect crystal, for its lattice, in the DFT code (2 atoms): 5 s on 16 vCPUs (AMD EPYC).", "RPBE single point, with a search for lower electronic states, in the DFT code, 5 runs (129 to 304 atoms): 23 to 40 s each on one H100.", "PBEsol single point, with a search for lower electronic states, in the DFT code, 2 runs (128 to 303 atoms): 22 to 40 s each on one H200.", "RPBE single point, with a search for lower electronic states, in the DFT code, 2 runs (128 to 303 atoms): 21 to 39 s each on one H200.", "r²SCAN relaxations of forms, paths and saddles in the DFT code, 3 runs (129 atoms): 240 to 281 s each on 8 vCPUs (AMD EPYC, Intel Xeon).", "r²SCAN single point, with a search for lower electronic states, in the DFT code (128 atoms): 307 s on 16 vCPUs (AMD EPYC)."]}